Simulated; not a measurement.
{"reaction": "MoCl5 + PH3 → Mo(PH2)Cl4 + HCl", "what": "Protolysis in the gas: the PH2 of PH3 takes the place of Cl on Mo, and that leaves with its H.", "about": "One reaction of two uncharged molecules in the gas. The first is a precursor for atomic layer or chemical vapour deposition, a fragment of one or the product of its earlier exchanges, and the other a co-reactant, etchant, by-product or radical that it may meet. Such reactions run where doses overlap, and are only analogues of those on a surface. The reaction was listed by rule, so the same pair may react faster in another way, and its molecules may never have been made. Each is taken as a monomer, though some, such as BH3 and many of Al's, dimerise. Formulas show which atoms are joined, and no multiple bonds.", "method": {"program": "PySCF 2.15.1, in Gaussian basis sets with density fitting. Elements beyond Kr have scalar-relativistic core potentials, and lighter ones no relativity.", "search": "The learned potential OrbMol-v2 searched each molecule's shapes, conformers and spins. It sought the path from random guesses with the bonds half made, and by drawing the free molecules together, and followed each saddle down on both sides. Isomers of one complex are taken to interconvert freely.", "structures": "The lowest few forms of each molecule and the lowest path's saddles were relaxed in ωB97X-D3(BJ), in def2-TZVP with def2-SVP on C and H. So were that path's intermediates, and the reactants' complex and the deepest one where the potential binds them by over 34 kJ/mol, in one whole spin. That functional also gave the harmonic vibrations (by finite differences), the dipoles, the Mayer bond orders and the Hirshfeld charges, whose free atoms are spherical, spin-restricted Hartree–Fock ones.", "energies": "Single points on those structures in def2-TZVPD, with no counterpoise correction. ωB97M-V is the main method, and each molecule has the spin that is lowest in it. Open shells are unrestricted, and so is a singlet saddle, pair's complex or molecule with a partly filled d shell, where ωB97X-D3(BJ) finds that lower. Those states were tested for stability only in that functional, from which the others start. The d⁰ molecules of Cr, Ru and Os were tested too, unless a doubt says otherwise, but are taken as open shells only where all four functionals prefer that by 8 kJ/mol or more, since exact exchange favours it. Other singlet molecules are restricted and untested. r²SCAN has no exact exchange, and usually puts barriers too low. Spin–orbit coupling is left out, but for the levels of free O, OH and halogen atoms, which are from separate first-order PBE0 runs in our DFT code.", "CCSD(T)": "On restricted Hartree–Fock orbitals with a frozen core, in def2-TZVPP, plus MP2's change on going to def2-QZVPP. It isn't extrapolated to a complete basis. Transition metals' outer s and p shells, and the d shells of Ga to Br and In to I, are correlated in these valence bases with no counterpoise correction, which overbinds their saddles and complexes (by up to 26 kJ/mol, or 39%, in a few tests in MP2).", "thermal_terms": "Ideal gases at 1 bar, of rigid rotors with unscaled harmonic vibrations, each in one conformer. The entropy of modes under about 100 cm⁻¹ is damped by Grimme's formula. All the methods share these terms.", "rates": "Transition-state theory from the free reactants over each saddle, with Eckart's tunnelling. That is in series with their meeting, as hard spheres 5 Å across, and with the products' parting, by detailed balance with such a meeting (or for a single product, with its falling apart at kT/h). They're forward rates, in the limit of high pressure, with any complex in a steady state. An error of 10 kJ/mol changes one eightfold at 300 °C. The shared entropies' error can be tenfold too, and isn't in the spread."}, "known_errors": ["Against measurements on small molecules, ωB97M-V missed three of our five marks. Its reaction enthalpies are off by 7 kJ/mol on average (8%) in 27 cases with no transition metal, which passed, and by 20 (24%) in 14 with one, which missed. Its 16 rates of abstraction are off threefold on average, which passed. Its 12 other rates are off twentyfold, and their changes between like cases by 106%, which missed. The worst are its only two of transition metals: Ti(NMe2)4 with NH3 is ten million times too slow, for no known reason, and Fe(CO)4 with H2, which changes spin, 20,000 times too fast. Its 20 activation energies are off by 7 kJ/mol (42%), which missed. In that order CCSD(T), which lacks that Ti case, is off by 6%, 16%, elevenfold, eightfold and 21%. Four more cases have no calculated rate. Nearly all the rates are of silanes and germanes, and none is of Mo, W, Ru, Rh or Ir, nor of an exchange between centres, a silylation, an addition to an oxo or a transfer of O.", "In 47 random cases with a rate, most of them small, a separate search from other random starts gave one over ten times higher in 1 (2%), by 300,000 times, and over ten times lower in 2.", "DFT refines only the potential's lowest saddle for a stage, unless that fails. "], "molecules": {"MoCl5": {"spin": "doublet", "reacting_bonds": ["Mo–Cl 2.28 Å, order 1.13"], "charges_e": ["Mo +0.65"], "dipole_D": 1.23, "symmetry_number": 2}, "PH3": {"spin": "singlet", "reacting_bonds": ["H–P 1.42 Å, order 0.98"], "dipole_D": 0.72, "symmetry_number": 3}, "Mo(PH2)Cl4": {"spin": "doublet", "reacting_bonds": ["Mo–P 2.35 Å, order 1.25"], "charges_e": ["Mo +0.56"], "dipole_D": 2.21, "symmetry_number": 1}, "HCl": {"spin": "singlet", "reacting_bonds": ["H–Cl 1.28 Å, order 0.99"], "dipole_D": 1.26, "symmetry_number": 1}}, "reaction_enthalpy_at_298_K_kJ_mol": {"ωB97M-V": 11.5, "PW6B95-D3(BJ)": 12.2, "PBE0-D3(BJ)": 7.8, "r²SCAN-D4": 20.0, "CCSD(T)": 5.2, "range": "14.8 kJ/mol, 131% of their mean size", "signs": "agree"}, "of_which_zero_point_kJ_mol": -0.5, "reaction_entropy_at_298_K_J_mol_K": -6.0, "ωB97M-V_reaction_free_energy_at_1_bar_kJ_mol": {"100 °C": 13.7, "200 °C": 13.9, "300 °C": 13.9, "400 °C": 13.7}, "paths": [{"whole_spin": "doublet", "tries": 216, "path": "The lowest found. A lower one may exist.", "stages": [{"saddle_between": "the reactants' complex and the products' complex, by descents in DFT", "imaginary_mode_cm-1": "909i", "enthalpy_over_the_free_reactants_at_298_K_kJ_mol": {"ωB97M-V": 55.5, "PW6B95-D3(BJ)": 51.2, "PBE0-D3(BJ)": 37.6, "r²SCAN-D4": 48.9, "CCSD(T)": 54.8, "range": "17.9 kJ/mol, 36% of their mean size", "signs": "agree"}, "of_which_zero_point_kJ_mol": -1.1, "entropy_at_298_K_J_mol_K": -157.9, "parting": ["Mo–Cl 2.63 Å, order 0.55", "H–P 1.72 Å, order 0.41"], "forming": ["Mo–P 2.51 Å, order 0.91", "H–Cl 1.50 Å, order 0.52"], "charge_on_the_first_reactants_atoms_e": -0.14, "spin_on_them": 1.04, "structure_Å": "Mo 0.00 0.00 0.00; Cl 1.61 -0.37 1.48; Cl -0.66 2.12 0.14; Cl -1.87 0.08 -1.85; Cl 1.53 0.12 -1.69; Cl -1.52 -1.04 1.34; P -0.22 -2.25 -1.09; H -1.42 -1.35 -1.95; H -0.46 -3.22 -0.10; H 1.03 -2.65 -1.58"}], "lowest_complexes_found": [{"what": "the reactants' complex", "enthalpy_over_the_free_reactants_at_298_K_kJ_mol": {"ωB97M-V": -61.2, "PW6B95-D3(BJ)": -64.8, "PBE0-D3(BJ)": -70.1, "r²SCAN-D4": -57.3, "range": "12.8 kJ/mol, 20% of their mean size", "signs": "agree"}, "entropy_at_298_K_J_mol_K": -161.4, "parting": ["Mo–Cl 2.30 Å, order 1.07", "H–P 1.40 Å, order 0.95"], "forming": ["Mo–P 2.53 Å, order 0.70", "H–Cl 3.01 Å, order 0.00"], "charge_on_the_first_reactants_atoms_e": -0.25, "spin_on_them": 1.0}]}], "rates": {"°C": [100, 200, 300, 400], "log10_rate_constant_cm3_per_molecule_and_s": {"ωB97M-V": [-22.2, -20.5, -19.3, -18.4], "PW6B95-D3(BJ)": [-21.6, -20.0, -18.9, -18.1], "PBE0-D3(BJ)": [-19.7, -18.5, -17.7, -17.0], "r²SCAN-D4": [-21.3, -19.8, -18.7, -17.9], "CCSD(T)": [-22.1, -20.4, -19.2, -18.4], "range": [2.5, 2.0, 1.6, 1.4]}, "ωB97M-V_log10_chance_per_collision": [-12.8, -11.1, -10.0, -9.2], "ωB97M-V_limited_at_300_°C_by": "a saddle", "ωB97M-V_tunnelling_factor_at_the_highest_saddle": [1.8, 1.4, 1.3, 1.2]}, "run_times": ["search over shapes, conformers and spins, with the learned potential OrbMol-v2, 4 runs (2 to 8 atoms): 10 to 19 s each on 4 vCPUs (AMD EPYC, Intel Xeon).", "ωB97X-D3(BJ) relaxations and vibrations, and single points in four functionals, in PySCF, 2 runs (6 to 8 atoms): 1,621 to 2,801 s each on 16 vCPUs (AMD EPYC, Intel Xeon).", "ωB97X-D3(BJ) relaxations and vibrations, and single points in four functionals, in PySCF, 2 runs (2 to 4 atoms): 8 to 21 s each on 4 vCPUs (AMD EPYC).", "search for a reaction's path, with the learned potential OrbMol-v2, 2 runs (10 atoms): 259 to 266 s each on 16 vCPUs (AMD EPYC, Intel Xeon).", "ωB97X-D3(BJ) saddle search and vibrations, and single points in four functionals, in PySCF (10 atoms): 6,466 s on 8 vCPUs (AMD EPYC).", "ωB97X-D3(BJ) relaxation of a complex, its vibrations, and single points in four functionals, in PySCF (10 atoms): 2,713 s on 8 vCPUs (Intel Xeon).", "CCSD(T) in a triple-zeta basis, and MP2 in that and a quadruple-zeta one, in PySCF (10 atoms): 12,810 s on 32 vCPUs (AMD EPYC).", "CCSD(T) in a triple-zeta basis, and MP2 in that and a quadruple-zeta one, in PySCF, 2 runs (6 to 8 atoms): 2,445 to 5,803 s each on 16 vCPUs (AMD EPYC, Intel Xeon).", "CCSD(T) in a triple-zeta basis, and MP2 in that and a quadruple-zeta one, in PySCF, 2 runs (2 to 4 atoms): 4 to 7 s each on 4 vCPUs (AMD EPYC)."]}